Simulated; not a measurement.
{"reaction": "Rh(cod)Cp + HBr → Rh(cod)Br + CpH", "what": "Protolysis in the gas: the Br of HBr takes the place of Cp on Rh, and that leaves with its H.", "abbreviations": {"cod": "1,5-cyclooctadiene, C8H12", "CpH": "cyclopentadiene, C5H6", "Cp": "cyclopentadienyl, C5H5"}, "about": "One reaction of two uncharged molecules in the gas. The first is a precursor for atomic layer or chemical vapour deposition, a fragment of one or the product of its earlier exchanges, and the other a co-reactant, etchant, by-product or radical that it may meet. Such reactions run where doses overlap, and are only analogues of those on a surface. The reaction was listed by rule, so the same pair may react faster in another way, and its molecules may never have been made. Each is taken as a monomer, though some, such as BH3 and many of Al's, dimerise. Formulas show which atoms are joined, and no multiple bonds.", "method": {"program": "PySCF 2.15.1, in Gaussian basis sets with density fitting. Elements beyond Kr have scalar-relativistic core potentials, and lighter ones no relativity.", "search": "The learned potential OrbMol-v2 searched each molecule's shapes, conformers and spins. It sought the path from random guesses with the bonds half made, and by drawing the free molecules together, and followed each saddle down on both sides. Isomers of one complex are taken to interconvert freely.", "structures": "The lowest few forms of each molecule and the lowest path's saddles were relaxed in ωB97X-D3(BJ), in def2-TZVP with def2-SVP on C and H. So were that path's intermediates, and the reactants' complex and the deepest one where the potential binds them by over 34 kJ/mol, in one whole spin. That functional also gave the harmonic vibrations (by finite differences), the dipoles, the Mayer bond orders and the Hirshfeld charges, whose free atoms are spherical, spin-restricted Hartree–Fock ones.", "energies": "Single points on those structures in def2-TZVPD, with no counterpoise correction. ωB97M-V is the main method, and each molecule has the spin that is lowest in it. Open shells are unrestricted, and so is a singlet saddle, pair's complex or molecule with a partly filled d shell, where ωB97X-D3(BJ) finds that lower. Those states were tested for stability only in that functional, from which the others start. The d⁰ molecules of Cr, Ru and Os were tested too, unless a doubt says otherwise, but are taken as open shells only where all four functionals prefer that by 8 kJ/mol or more, since exact exchange favours it. Other singlet molecules are restricted and untested. r²SCAN has no exact exchange, and usually puts barriers too low. Spin–orbit coupling is left out, but for the levels of free O, OH and halogen atoms, which are from separate first-order PBE0 runs in our DFT code.", "thermal_terms": "Ideal gases at 1 bar, of rigid rotors with unscaled harmonic vibrations, each in one conformer. The entropy of modes under about 100 cm⁻¹ is damped by Grimme's formula. All the methods share these terms.", "rates": "Transition-state theory from the free reactants over each saddle, with Eckart's tunnelling. That is in series with their meeting, as hard spheres 5 Å across, and with the products' parting, by detailed balance with such a meeting (or for a single product, with its falling apart at kT/h). They're forward rates, in the limit of high pressure, with any complex in a steady state. An error of 10 kJ/mol changes one eightfold at 300 °C. The shared entropies' error can be tenfold too, and isn't in the spread."}, "known_errors": ["Against measurements on small molecules, ωB97M-V missed three of our five marks. Its reaction enthalpies are off by 7 kJ/mol on average (8%) in 27 cases with no transition metal, which passed, and by 20 (24%) in 14 with one, which missed. Its 16 rates of abstraction are off threefold on average, which passed. Its 12 other rates are off twentyfold, and their changes between like cases by 106%, which missed. The worst are its only two of transition metals: Ti(NMe2)4 with NH3 is ten million times too slow, for no known reason, and Fe(CO)4 with H2, which changes spin, 20,000 times too fast. Its 20 activation energies are off by 7 kJ/mol (42%), which missed. In that order CCSD(T), which lacks that Ti case, is off by 6%, 16%, elevenfold, eightfold and 21%. Four more cases have no calculated rate. Nearly all the rates are of silanes and germanes, and none is of Mo, W, Ru, Rh or Ir, nor of an exchange between centres, a silylation, an addition to an oxo or a transfer of O.", "In 47 random cases with a rate, most of them small, a separate search from other random starts gave one over ten times higher in 1 (2%), by 300,000 times, and over ten times lower in 2.", "DFT refines only the potential's lowest saddle for a stage, unless that fails. "], "molecules": {"Rh(cod)Cp": {"spin": "singlet", "reacting_bonds": ["Rh–C 2.22 Å, order 0.43; summed over that group's 5 donor atoms, 1.81"], "charges_e": ["Rh +0.35"], "dipole_D": 0.19, "symmetry_number": 1}, "HBr": {"spin": "singlet", "reacting_bonds": ["H–Br 1.42 Å, order 0.99"], "dipole_D": 0.95, "symmetry_number": 1}, "Rh(cod)Br": {"spin": "singlet", "reacting_bonds": ["Rh–Br 2.40 Å, order 0.84"], "charges_e": ["Rh +0.34"], "dipole_D": 5.89, "symmetry_number": 1}, "CpH": {"spin": "singlet", "reacting_bonds": ["H–C 1.11 Å, order 0.92"], "dipole_D": 0.49, "symmetry_number": 2}}, "reaction_enthalpy_at_298_K_kJ_mol": {"ωB97M-V": 63.0, "PW6B95-D3(BJ)": 57.0, "PBE0-D3(BJ)": 55.9, "r²SCAN-D4": 57.9, "range": "7.1 kJ/mol, 12% of their mean size", "signs": "agree"}, "of_which_zero_point_kJ_mol": 8.8, "reaction_entropy_at_298_K_J_mol_K": 39.8, "ωB97M-V_reaction_free_energy_at_1_bar_kJ_mol": {"100 °C": 48.1, "200 °C": 44.2, "300 °C": 40.5, "400 °C": 37.0}, "paths": [{"whole_spin": "singlet", "tries": 176, "path": "The lowest found. A lower one may exist.", "stages": [{"saddle_between": "the reactants' complex and the products' complex, by descents on the potential, whose saddle is like this one", "imaginary_mode_cm-1": "456i", "enthalpy_over_the_free_reactants_at_298_K_kJ_mol": {"ωB97M-V": 60.0, "PW6B95-D3(BJ)": 51.2, "PBE0-D3(BJ)": 42.2, "r²SCAN-D4": 34.2, "range": "25.8 kJ/mol, 55% of their mean size", "signs": "agree"}, "of_which_zero_point_kJ_mol": 1.5, "entropy_at_298_K_J_mol_K": -153.5, "parting": ["Rh–C 2.22 Å, order 0.45; summed over that group's 5 donor atoms, 1.87", "H–Br 1.97 Å, order 0.37"], "forming": ["Rh–Br 3.75 Å, order 0.10", "H–C 1.28 Å, order 0.53"], "charge_on_the_first_reactants_atoms_e": 0.47, "structure_Å": "Rh 0.00 0.00 0.00; C -0.66 -1.59 -1.26; H 0.00 -2.44 -1.07; C -0.16 -0.55 -2.05; H 0.89 -0.62 -2.38; C -1.01 0.42 -2.86; H -1.93 -0.09 -3.20; H -0.45 0.70 -3.76; C -1.35 1.70 -2.07; H -2.29 2.15 -2.42; H -0.55 2.43 -2.26; C -1.40 1.48 -0.58; H -1.18 2.37 0.03; C -2.09 0.42 0.06; H -2.35 0.57 1.11; C -2.93 -0.60 -0.70; H -3.31 -0.14 -1.62; H -3.81 -0.86 -0.09; C -2.13 -1.87 -1.01; H -2.57 -2.41 -1.88; H -2.20 -2.56 -0.16; C 2.04 0.75 0.73; H 3.00 1.29 0.77; C 0.97 1.03 1.71; H 0.68 2.03 2.04; C 0.45 -0.18 2.22; H -0.33 -0.27 2.97; C 1.10 -1.26 1.54; H 0.88 -2.32 1.69; C 2.01 -0.72 0.62; H 2.65 -1.30 -0.05; Br 2.27 2.09 -2.15; H 1.81 1.24 -0.43"}], "lowest_complexes_found": [{"what": "the products' complex", "enthalpy_over_the_free_reactants_at_298_K_kJ_mol": {"ωB97M-V": -22.1, "PW6B95-D3(BJ)": -21.4, "PBE0-D3(BJ)": -23.8, "r²SCAN-D4": -26.5, "range": "5.1 kJ/mol, 22% of their mean size", "signs": "agree"}, "entropy_at_298_K_J_mol_K": -159.3, "parting": ["Rh–C 2.15 Å, order 0.51; summed over that group's 5 donor atoms, 2.38", "H–Br 2.61 Å, order 0.00"], "forming": ["Rh–Br 2.58 Å, order 0.76", "H–C 1.10 Å, order 0.95"], "charge_on_the_first_reactants_atoms_e": 0.33}, {"what": "the reactants' complex", "enthalpy_over_the_free_reactants_at_298_K_kJ_mol": {"ωB97M-V": -27.5, "PW6B95-D3(BJ)": -28.5, "PBE0-D3(BJ)": -30.6, "r²SCAN-D4": -30.3, "range": "3.1 kJ/mol, 11% of their mean size", "signs": "agree"}, "entropy_at_298_K_J_mol_K": -143.1, "parting": ["Rh–C 2.20 Å, order 0.46; summed over that group's 5 donor atoms, 1.87", "H–Br 1.45 Å, order 0.88"], "forming": ["Rh–Br 3.95 Å, order 0.04", "H–C 2.63 Å, order 0.00"], "charge_on_the_first_reactants_atoms_e": 0.04}]}], "rates": {"°C": [100, 200, 300, 400], "log10_rate_constant_cm3_per_molecule_and_s": {"ωB97M-V": [-22.9, -21.0, -19.8, -18.9], "PW6B95-D3(BJ)": [-21.7, -20.0, -18.9, -18.2], "PBE0-D3(BJ)": [-20.4, -19.0, -18.1, -17.5], "r²SCAN-D4": [-19.3, -18.1, -17.4, -16.8], "range": [3.6, 2.9, 2.4, 2.1]}, "ωB97M-V_log10_chance_per_collision": [-13.3, -11.5, -10.3, -9.4], "ωB97M-V_limited_at_300_°C_by": "a saddle", "ωB97M-V_tunnelling_factor_at_the_highest_saddle": [1.0, 1.0, 1.0, 1.0]}, "run_times": ["search over shapes, conformers and spins, with the learned potential OrbMol-v2 (31 atoms): 213 s on 16 vCPUs (AMD EPYC).", "ωB97X-D3(BJ) relaxations and vibrations, and single points in four functionals, in PySCF (31 atoms): 2,997 s on 16 vCPUs (AMD EPYC).", "search over shapes, conformers and spins, with the learned potential OrbMol-v2, 3 runs (2 to 22 atoms): 14 to 57 s each on 4 vCPUs (AMD EPYC, Intel Xeon).", "ωB97X-D3(BJ) relaxations and vibrations, and single points in four functionals, in PySCF, 2 runs (2 to 11 atoms): 10 to 154 s each on 4 vCPUs (AMD EPYC).", "ωB97X-D3(BJ) relaxations and vibrations, and single points in four functionals, in PySCF (22 atoms): 3,289 s on 8 vCPUs (Intel Xeon).", "search for a reaction's path, with the learned potential OrbMol-v2, 2 runs (33 atoms): 1,173 to 2,005 s each on 16 vCPUs (AMD EPYC, Intel Xeon).", "ωB97X-D3(BJ) saddle search and vibrations, and single points in four functionals, in PySCF (33 atoms): 6,340 s on 16 vCPUs (AMD EPYC).", "ωB97X-D3(BJ) relaxation of a complex, its vibrations, and single points in four functionals, in PySCF, 2 runs (33 atoms): 5,232 to 7,955 s each on 16 vCPUs (AMD EPYC)."]}